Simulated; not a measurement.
{"series": "Wet etching by H₃O⁺ (hydrolysis), with 1 further water molecule: Si–OSiH₃, with OH or F on the centre", "what_changes": "the number of F groups on the centre", "about": "These values are gathered from the members' own records, and the series may have further members that aren't given here. A pair of members is compared in the methods that have both. The methods disagree on it if two put it in opposite orders, each by more than any stated margin, and it's otherwise too close to tell if one is within that margin. Signs are counted likewise. A percentage is null where the mean size is within the margin. Agreement between methods doesn't show that they're right.", "quantities": [{"quantity": "the free-energy barrier at 25 °C, in kJ/mol, as the largest rise from the separate reactants, their complex or an intermediate", "methods_and_checks": ["Each cluster is a free molecule, whose name gives the bond that breaks after a dash, or as atoms 1 and 2 of its SMILES, and one step's rate isn't a film's etch rate. The functionals' values are def2-TZVPD single points by PySCF 2.15.1, in SMD water unless another continuum is named, on B3LYP-D4's structures, which a learned potential proposed, and with B3LYP-D4's vibrations. Any CCSD(T) is Psi4 1.11's DLPNO, with MP2's correction to the basis limit and ωB97M-V's solvation. The separate reactants are the cluster alone, and the etchant with its waters, each at 1 mol/L but for water, which is pure. Every method's barrier is along the path whose top is the lowest found by ωB97M-V, though it may start from a minimum beside that path, and every method's highest free energy is on that same path, which needn't be the lowest by the other methods. These calculations missed their check against measurements. ωB97M-V's barriers are 13 kJ/mol (17%) off on average for molecules in water, and order 49 of 53 clearly different pairs rightly, but its differences are about as far off as the measured ones are large. Against films' etch rates it's 27 kJ/mol (30%) off for Si, Ge and their compounds, and 44 (54%) too low for metals' oxides. It orders only 24 of 35 clear pairs of films rightly, and wrongly makes nitride faster than silica in dilute HF, and Ge slower than Si in H₂O₂.", "The continuum alone hydrates a small ion too weakly, so with few waters the separate reactants lie too high, by tens of kJ/mol where there are none, and the levels above them are too low. The barrier can still be much higher, with so little water to carry a proton or hydrate the group that leaves.", "Water's own path also runs in such a bath, so a barrier above water's doesn't mean that this etchant slows the step."], "members": [{"member": "Si(OH)₃–OSiH₃", "note": "Associative.", "ωB97M-V": 75.3, "PBE0-D3(BJ)": 80.1, "r²SCAN-D4": 80.0, "LC-ωPBE-D3(BJ)": 78.2, "CCSD(T)": 79.4, "ωB97M-V in C-PCM": 66.6}, {"member": "Si(OH)₂F–OSiH₃", "note": "Associative. Its record lists a doubt.", "ωB97M-V": 81.3, "PBE0-D3(BJ)": 84.8, "r²SCAN-D4": 82.9, "LC-ωPBE-D3(BJ)": 84.1, "CCSD(T)": 86.0, "ωB97M-V in C-PCM": 78.1}, {"member": "Si(OH)F₂–OSiH₃", "note": "Associative.", "ωB97M-V": 102.1, "PBE0-D3(BJ)": 106.3, "r²SCAN-D4": 104.1, "LC-ωPBE-D3(BJ)": 103.4, "CCSD(T)": 105.2, "ωB97M-V in C-PCM": 104.3}, {"member": "SiF₃–OSiH₃", "note": "Associative. Its record lists a doubt.", "ωB97M-V": 105.8, "PBE0-D3(BJ)": 109.6, "r²SCAN-D4": 108.2, "LC-ωPBE-D3(BJ)": 107.4, "CCSD(T)": 109.3, "ωB97M-V in C-PCM": 107.7}], "agreement": {"margin": 4.0, "all methods": {"on_each_member's_sign": {"agree": 4, "disagree": 0}, "on_each_pair's_order": {"agree": 4, "disagree": 0, "too_close_to_tell": 2}}, "PBE0-D3(BJ) against ωB97M-V": {"on_each_member's_sign": {"agree": 4, "disagree": 0}, "on_each_pair's_order": {"agree": 5, "disagree": 0, "too_close_to_tell": 1}, "mean_difference": 4.07, "mean_absolute_difference_as_percent_of_the_mean_size": 4.5, "mean_absolute_difference_in_changes_between_members_as_percent_of_their_mean_size": 3.8}, "r²SCAN-D4 against ωB97M-V": {"on_each_member's_sign": {"agree": 4, "disagree": 0}, "on_each_pair's_order": {"agree": 4, "disagree": 0, "too_close_to_tell": 2}, "mean_difference": 2.68, "mean_absolute_difference_as_percent_of_the_mean_size": 2.9, "mean_absolute_difference_in_changes_between_members_as_percent_of_their_mean_size": 8.6}, "LC-ωPBE-D3(BJ) against ωB97M-V": {"on_each_member's_sign": {"agree": 4, "disagree": 0}, "on_each_pair's_order": {"agree": 5, "disagree": 0, "too_close_to_tell": 1}, "mean_difference": 2.15, "mean_absolute_difference_as_percent_of_the_mean_size": 2.4, "mean_absolute_difference_in_changes_between_members_as_percent_of_their_mean_size": 5.3}, "CCSD(T) against ωB97M-V": {"on_each_member's_sign": {"agree": 4, "disagree": 0}, "on_each_pair's_order": {"agree": 5, "disagree": 0, "too_close_to_tell": 1}, "mean_difference": 3.85, "mean_absolute_difference_as_percent_of_the_mean_size": 4.2, "mean_absolute_difference_in_changes_between_members_as_percent_of_their_mean_size": 4.8}, "ωB97M-V in C-PCM against ωB97M-V": {"on_each_member's_sign": {"agree": 4, "disagree": 0}, "on_each_pair's_order": {"agree": 5, "disagree": 0, "too_close_to_tell": 1}, "mean_difference": -1.95, "mean_absolute_difference_as_percent_of_the_mean_size": 4.4, "mean_absolute_difference_in_changes_between_members_as_percent_of_their_mean_size": 33.7}}}, {"quantity": "the path's highest free energy above the separate reactants at 25 °C, in kJ/mol", "methods_and_checks": ["Each cluster is a free molecule, whose name gives the bond that breaks after a dash, or as atoms 1 and 2 of its SMILES, and one step's rate isn't a film's etch rate. The functionals' values are def2-TZVPD single points by PySCF 2.15.1, in SMD water unless another continuum is named, on B3LYP-D4's structures, which a learned potential proposed, and with B3LYP-D4's vibrations. Any CCSD(T) is Psi4 1.11's DLPNO, with MP2's correction to the basis limit and ωB97M-V's solvation. The separate reactants are the cluster alone, and the etchant with its waters, each at 1 mol/L but for water, which is pure. Every method's barrier is along the path whose top is the lowest found by ωB97M-V, though it may start from a minimum beside that path, and every method's highest free energy is on that same path, which needn't be the lowest by the other methods. These calculations missed their check against measurements. ωB97M-V's barriers are 13 kJ/mol (17%) off on average for molecules in water, and order 49 of 53 clearly different pairs rightly, but its differences are about as far off as the measured ones are large. Against films' etch rates it's 27 kJ/mol (30%) off for Si, Ge and their compounds, and 44 (54%) too low for metals' oxides. It orders only 24 of 35 clear pairs of films rightly, and wrongly makes nitride faster than silica in dilute HF, and Ge slower than Si in H₂O₂.", "The continuum alone hydrates a small ion too weakly, so with few waters the separate reactants lie too high, by tens of kJ/mol where there are none, and the levels above them are too low. The barrier can still be much higher, with so little water to carry a proton or hydrate the group that leaves.", "Water's own path also runs in such a bath, so a barrier above water's doesn't mean that this etchant slows the step."], "members": [{"member": "Si(OH)₃–OSiH₃", "ωB97M-V": 75.3, "PBE0-D3(BJ)": 80.1, "r²SCAN-D4": 80.0, "LC-ωPBE-D3(BJ)": 78.2, "CCSD(T)": 79.4, "ωB97M-V in C-PCM": 66.6}, {"member": "Si(OH)₂F–OSiH₃", "ωB97M-V": 81.3, "PBE0-D3(BJ)": 84.8, "r²SCAN-D4": 82.9, "LC-ωPBE-D3(BJ)": 84.1, "CCSD(T)": 86.0, "ωB97M-V in C-PCM": 78.1}, {"member": "Si(OH)F₂–OSiH₃", "ωB97M-V": 102.1, "PBE0-D3(BJ)": 106.3, "r²SCAN-D4": 104.1, "LC-ωPBE-D3(BJ)": 103.4, "CCSD(T)": 105.2, "ωB97M-V in C-PCM": 104.3}, {"member": "SiF₃–OSiH₃", "ωB97M-V": 105.8, "PBE0-D3(BJ)": 109.6, "r²SCAN-D4": 108.2, "LC-ωPBE-D3(BJ)": 107.4, "CCSD(T)": 109.3, "ωB97M-V in C-PCM": 107.7}], "agreement": {"margin": 4.0, "all methods": {"on_each_member's_sign": {"agree": 4, "disagree": 0}, "on_each_pair's_order": {"agree": 4, "disagree": 0, "too_close_to_tell": 2}}, "PBE0-D3(BJ) against ωB97M-V": {"on_each_member's_sign": {"agree": 4, "disagree": 0}, "on_each_pair's_order": {"agree": 5, "disagree": 0, "too_close_to_tell": 1}, "mean_difference": 4.07, "mean_absolute_difference_as_percent_of_the_mean_size": 4.5, "mean_absolute_difference_in_changes_between_members_as_percent_of_their_mean_size": 3.8}, "r²SCAN-D4 against ωB97M-V": {"on_each_member's_sign": {"agree": 4, "disagree": 0}, "on_each_pair's_order": {"agree": 4, "disagree": 0, "too_close_to_tell": 2}, "mean_difference": 2.68, "mean_absolute_difference_as_percent_of_the_mean_size": 2.9, "mean_absolute_difference_in_changes_between_members_as_percent_of_their_mean_size": 8.6}, "LC-ωPBE-D3(BJ) against ωB97M-V": {"on_each_member's_sign": {"agree": 4, "disagree": 0}, "on_each_pair's_order": {"agree": 5, "disagree": 0, "too_close_to_tell": 1}, "mean_difference": 2.15, "mean_absolute_difference_as_percent_of_the_mean_size": 2.4, "mean_absolute_difference_in_changes_between_members_as_percent_of_their_mean_size": 5.3}, "CCSD(T) against ωB97M-V": {"on_each_member's_sign": {"agree": 4, "disagree": 0}, "on_each_pair's_order": {"agree": 5, "disagree": 0, "too_close_to_tell": 1}, "mean_difference": 3.85, "mean_absolute_difference_as_percent_of_the_mean_size": 4.2, "mean_absolute_difference_in_changes_between_members_as_percent_of_their_mean_size": 4.8}, "ωB97M-V in C-PCM against ωB97M-V": {"on_each_member's_sign": {"agree": 4, "disagree": 0}, "on_each_pair's_order": {"agree": 5, "disagree": 0, "too_close_to_tell": 1}, "mean_difference": -1.95, "mean_absolute_difference_as_percent_of_the_mean_size": 4.4, "mean_absolute_difference_in_changes_between_members_as_percent_of_their_mean_size": 33.7}}}]}